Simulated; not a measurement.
{"material": "P-3m1 HfTe₂(0001) on R-3m NaN₃(01-12)", "family": "metals on semiconductors and insulators", "design": {"substrate": "NaN3", "film": "HfTe2", "fit": 1}, "method": "One abrupt interface between two stoichiometric slabs in vacuum, at 0 K, with the film strained to the substrate. Indices are on the axes of each space group's standard setting. Each crystal was relaxed beforehand in r²SCAN+rVV10 in VASP. The learned potential PET-MAD ranked its faces and endings, and with D3 chose the arrangement, and but for magnetic metals and some other magnets set the film's thinning and inner displacements and each slab's far face, which DFT holds as they are. r²SCAN+rVV10 in our DFT code (PAW, 480 eV, dipole correction) relaxed up to 6 Å on each side of the interface, and the same atoms of each slab alone, for up to three pairs of endings. The values are those of the pair with the highest work of separation less the cost of its two cuts, which is the potential's less what the bare slabs gain in DFT. Band edges are those of the unstrained bulk crystals in HSE06, plus any spin–orbit shift from r²SCAN in VASP, lined up by the atoms' potentials in each slab's middle, and followed to the interface along any field there.", "check_against_measurements": {"summary": "The barriers were compared with published measurements on 249 pairs, whatever face was measured and with a pair's two barriers related by its measured gap, and were 0.45 eV off for electrons and 0.53 for holes (root mean square), with the largest misses on wide gaps. Their differences between two substrates under one metal beat predicting none, though for electrons only narrowly without the gaps of over 5 eV, but those between two metals on one substrate didn't: they were 0.44 eV off against 0.38, though 70% of those measured at 0.2 eV or more had the right sign. The works were compared with those of 62 pairs, mostly from liquid drops on ceramics or glass and then raised by 28% (the median by which the solid metals' calculated surface energies exceed their liquids' measured surface tensions), and were 0.76 J/m² too high on average, most of all on nitrides, SiC and diamond, and their differences were worse than predicting none (1.04 against 0.54 J/m²). The dipole is unchecked. Where two metals' barriers were calculated to differ by 0.65 eV or more, the measured difference was typically a third of that, so a ranking of metals is the calculation's, and may not hold in real contacts. The 25 electron barriers that were calculated at 0.6 eV or less, with 1.5 eV or more for holes, were 0.5 eV too low on average. About a fifth of the library was added after this comparison: most of its magnets, ordered alloys and semimetals, every crystal of over 24 atoms, and those with Pr, Nd or a noble gas. Eleven electron barriers with those metals, seven of them Cr's, were then 0.77 eV off, or 0.43 without Cr on BN, which was 2.2 eV too low. Three more were stopped unfinished.", "properties": {"electron barrier": {"bar": "missed, with an error in a change of substrate of 0.63 eV, against a bar of 0.40 and 1.31 for predicting no change", "least_change_taken_as_resolved": "0.65 eV"}, "hole barrier": {"bar": "missed, with an error in a change of substrate of 0.80 eV, against a bar of 0.40 and 1.71 for predicting no change", "least_change_taken_as_resolved": "0.8 eV"}}, "failed": {"a barrier's change between two metals on one substrate": "an error of 0.44 eV, against a bar of 0.40 and 0.38 for predicting no change", "work of separation": "an error in a change of 1.04 J/m², against a bar of 0.45 and 0.54 for predicting no change"}}, "known_limit": "Against measurements of liquid metals on crystals with a gap, this method's works of separation did worse than predicting no change. They are those of ideal, clean faces, and can be many times the measured ones, above all on diamond, SiC and nitrides. Our DFT code often warns that a k-mesh, which is shifted off Γ, lacks the crystal's symmetry. For 107 bulk crystals with that warning, the HSE06 gaps were within 0.1 eV of VASP's. Its effect on the slabs is untested.", "warnings": ["Nothing tests how far the two crystals would react in time, or whether this interface could be grown. Other faces, endings or oxygen contents can give very different values."], "caution": "Some of these results are doubtful; see the notes after them.", "substrate": {"formula": "NaN3", "space_group": "R-3m", "lattice_lengths_A": [3.551, 3.551, 15.253], "face": "(01-12)", "cells_in_the_ending": 1, "outer_planes_before_relaxing": "N, NaN at 0.4 Å, N at 0.9 Å, N at 2.9 Å", "on_the_relaxed_bare_face": "each element's outermost atom lies at a depth of 0.0 Å for N and 0.3 Å for Na", "hse06_gap_eV": 5.24, "r2scan_rvv10_gap_without_spin_orbit_coupling_eV": 4.34, "spin_orbit_coupling_included": false, "bare_ionisation_energy_eV": 5.93, "bare_electron_affinity_eV": 0.69}, "film": {"formula": "HfTe2", "space_group": "P-3m1", "lattice_lengths_A": [3.964, 3.964, 6.768], "face": "(0001)", "cells_in_the_ending": 1, "outer_planes_before_relaxing": "Te, Hf at 1.7 Å", "on_the_relaxed_bare_face": "each element's outermost atom lies at a depth of 0.0 Å for Te and 1.7 Å for Hf", "note": "The lattice lengths are the unstrained crystal's, and the bare levels the strained film's.", "bare_work_function_eV": 5.01}, "fit": "8 cells of HfTe₂(0001) on 6 of NaN₃(01-12), with [1-100] along [2-1-10], in 116.8 Å² and 216 atoms; the film is strained by +3.7% and +3.5% in the plane and −3.0% along its normal", "values": {"electron_barrier_eV": 4.31, "hole_barrier_eV": 0.93, "work_of_separation_J_per_m2": 0.24, "shortest_distance_across_A": 3.31, "interface_dipole_eV": 0.01}, "standard_errors": {"electron_barrier_eV": 0.21, "hole_barrier_eV": 0.21, "interface_dipole_eV": 0.21}, "definitions": {"electron_barrier_eV": "The substrate's conduction edge less the Fermi level.", "hole_barrier_eV": "The Fermi level less the substrate's valence edge.", "work_of_separation_J_per_m2": "The energy to part the interface into two relaxed slabs, with the film still strained.", "shortest_distance_across_A": "The shortest distance between an atom of the substrate and one of the film.", "interface_dipole_eV": "How far joining raises the film's levels against the substrate's, from where a common vacuum level puts them.", "standard_errors": "Rough allowances for tied endings, a field in a slab, charge in r²SCAN's bands or a semimetal's gap on the k-mesh. They aren't statistical, and leave out the method's own error."}, "search": ["the learned potential PET-MAD, with D3's dispersion, relaxed 32 placings, and has a work of separation of 0.30 J/m² for this one", "NaN₃ ends, before relaxing and in one cell of its face, in N, NaN at 0.4 Å, N at 0.9 Å, N at 2.9 Å", "HfTe₂ ends, before relaxing and in one cell of its face, in Te, Hf at 1.7 Å"], "other_endings": [], "bonding": "shortest distance across 3.31 Å (Te–Na, the film's atom first); contacts within 1.17 times their covalent radii and 0.7 Å of both atoms' shortest: Te–Na 3.4 per nm² at 3.31–3.43 Å", "structure": {"cell_A": [[7.103, 0.0, 0.0], [0.0, 16.446, 0.0], [0.0, 0.0, 44.8]], "symbols": "N Na N N N Na N N N Na N N N Na N N N Na N N N Na N N N Na N N N Na N N N Na N N N Na N N N Na N N N Na N N N Na N N N Na N N N Na N N N Na N N N Na N N N Na N N N Na N N N Na N N N Na N N N Na N N N Na N N N Na N N N Na N N N Na N N N Na N N N Na N N N Na N N N Na N N N Na N N N Na N N N Na N N N Na N N N Na N N N Na N N N Na N N N Na N N N Na N N N Na N N N Na N N N Na N N Te Hf Te Te Hf Te Te Hf Te Te Hf Te Te Hf Te Te Hf Te Te Hf Te Te Hf Te Te Hf Te Te Hf Te Te Hf Te Te Hf Te Te Hf Te Te Hf Te Te Hf Te Te Hf Te", "substrate_atoms": 168, "positions_from_the_learned_potential_A": [[1.76, 2.36, 7.13], [7.09, 3.95, 7.47], [1.77, 1.23, 7.42], [1.77, 0.09, 7.72], [7.09, 3.57, 9.91], [1.77, 5.21, 10.24], [7.1, 2.47, 10.29], [0.0, 1.36, 10.68], [1.78, 4.72, 12.68], [0.0, 0.88, 13.12], [1.78, 3.62, 13.12], [1.78, 2.53, 13.56], [0.0, 0.38, 15.53], [1.78, 2.03, 15.98], [0.0, 4.77, 15.98], [0.0, 3.68, 16.42], [1.78, 1.53, 18.39], [0.0, 3.18, 18.83], [1.78, 0.44, 18.83], [1.78, 4.83, 19.27], [7.09, 2.72, 21.28], [1.78, 4.34, 21.71], [7.1, 1.6, 21.65], [0.01, 0.49, 22.01], [1.78, 4.0, 24.2], [0.01, 0.13, 24.49], [1.8, 2.85, 24.43], [1.82, 1.71, 24.66], [1.76, 7.84, 7.13], [7.09, 9.43, 7.47], [1.77, 6.71, 7.42], [1.77, 5.57, 7.72], [7.09, 9.05, 9.91], [1.77, 10.69, 10.24], [7.1, 7.95, 10.29], [0.0, 6.84, 10.68], [1.78, 10.2, 12.68], [0.0, 6.36, 13.12], [1.78, 9.1, 13.12], [1.78, 8.01, 13.56], [0.0, 5.87, 15.53], [1.78, 7.51, 15.98], [0.0, 10.25, 15.98], [0.0, 9.16, 16.42], [1.78, 7.02, 18.39], [0.0, 8.66, 18.83], [1.78, 5.92, 18.83], [1.78, 10.31, 19.27], [0.0, 8.2, 21.28], [1.78, 9.83, 21.71], [0.0, 7.08, 21.64], [7.1, 5.97, 22.0], [1.8, 9.49, 24.2], [0.0, 5.59, 24.46], [1.78, 8.33, 24.41], [1.76, 7.19, 24.63], [1.76, 13.32, 7.13], [7.09, 14.91, 7.47], [1.77, 12.2, 7.42], [1.77, 11.06, 7.72], [7.09, 14.53, 9.91], [1.77, 16.17, 10.24], [7.1, 13.43, 10.29], [0.0, 12.32, 10.68], [1.78, 15.68, 12.68], [0.0, 11.84, 13.12], [1.78, 14.59, 13.12], [1.78, 13.49, 13.56], [0.0, 11.35, 15.53], [1.78, 13.0, 15.98], [0.0, 15.74, 15.98], [0.0, 14.64, 16.42], [1.78, 12.5, 18.39], [0.0, 14.15, 18.83], [1.78, 11.4, 18.83], [1.78, 15.79, 19.27], [7.09, 13.67, 21.28], [1.77, 15.31, 21.7], [0.0, 12.56, 21.66], [0.01, 11.45, 22.03], [1.76, 14.97, 24.19], [0.02, 11.08, 24.54], [1.78, 13.82, 24.42], [1.8, 12.67, 24.66], [5.31, 2.36, 7.13], [3.54, 3.95, 7.47], [5.32, 1.23, 7.42], [5.32, 0.09, 7.72], [3.54, 3.57, 9.91], [5.32, 5.21, 10.24], [3.55, 2.47, 10.29], [3.55, 1.36, 10.68], [5.33, 4.72, 12.68], [3.55, 0.88, 13.12], [5.33, 3.62, 13.12], [5.33, 2.53, 13.56], [3.55, 0.38, 15.53], [5.33, 2.03, 15.98], [3.55, 4.77, 15.98], [3.55, 3.68, 16.42], [5.33, 1.53, 18.39], [3.55, 3.18, 18.83], [5.33, 0.44, 18.83], [5.33, 4.83, 19.27], [3.54, 2.71, 21.29], [5.32, 4.34, 21.71], [3.55, 1.59, 21.65], [3.56, 0.48, 22.01], [5.31, 4.01, 24.2], [3.56, 0.1, 24.5], [5.32, 2.85, 24.41], [5.32, 1.71, 24.62], [5.31, 7.84, 7.13], [3.54, 9.43, 7.47], [5.32, 6.71, 7.42], [5.32, 5.57, 7.72], [3.54, 9.05, 9.91], [5.32, 10.69, 10.24], [3.55, 7.95, 10.29], [3.55, 6.84, 10.68], [5.33, 10.2, 12.68], [3.55, 6.36, 13.12], [5.33, 9.1, 13.12], [5.33, 8.01, 13.56], [3.55, 5.87, 15.53], [5.33, 7.51, 15.98], [3.55, 10.25, 15.98], [3.55, 9.16, 16.42], [5.33, 7.02, 18.39], [3.55, 8.66, 18.83], [5.33, 5.92, 18.83], [5.33, 10.31, 19.27], [3.55, 8.19, 21.28], [5.34, 9.83, 21.71], [3.55, 7.08, 21.66], [3.55, 5.97, 22.02], [5.34, 9.49, 24.19], [3.55, 5.61, 24.52], [5.35, 8.33, 24.42], [5.36, 7.19, 24.66], [5.31, 13.32, 7.13], [3.54, 14.91, 7.47], [5.32, 12.2, 7.42], [5.32, 11.06, 7.72], [3.54, 14.53, 9.91], [5.32, 16.17, 10.24], [3.55, 13.43, 10.29], [3.55, 12.32, 10.68], [5.33, 15.68, 12.68], [3.55, 11.84, 13.12], [5.33, 14.59, 13.12], [5.33, 13.49, 13.56], [3.55, 11.35, 15.53], [5.33, 13.0, 15.98], [3.55, 15.74, 15.98], [3.55, 14.64, 16.42], [5.33, 12.5, 18.39], [3.55, 14.15, 18.83], [5.33, 11.4, 18.83], [5.33, 15.79, 19.27], [3.54, 13.68, 21.28], [5.33, 15.31, 21.71], [3.56, 12.56, 21.64], [3.57, 11.45, 22.0], [5.34, 14.96, 24.2], [3.57, 11.09, 24.46], [5.35, 13.81, 24.43], [5.36, 12.67, 24.66], [5.92, 7.37, 37.67], [4.74, 5.31, 35.99], [0.0, 5.32, 34.31], [5.92, 7.37, 31.02], [4.72, 5.31, 29.34], [0.0, 5.31, 27.68], [5.92, 11.49, 37.67], [4.74, 9.42, 35.99], [0.0, 9.43, 34.31], [5.92, 11.48, 31.03], [4.74, 9.41, 29.35], [0.0, 9.42, 27.65], [2.37, 9.43, 37.67], [1.19, 7.37, 35.99], [3.55, 7.37, 34.31], [2.36, 9.44, 31.02], [1.19, 7.38, 29.35], [3.55, 7.38, 27.67], [5.92, 15.6, 37.67], [4.74, 13.54, 35.99], [0.0, 13.54, 34.31], [5.91, 15.6, 31.03], [4.76, 13.54, 29.35], [0.0, 13.55, 27.66], [2.37, 13.54, 37.67], [1.19, 11.48, 35.99], [3.55, 11.48, 34.31], [2.37, 13.54, 31.02], [1.17, 11.49, 29.34], [3.55, 11.49, 27.69], [5.92, 3.26, 37.67], [4.74, 1.2, 35.99], [0.0, 1.21, 34.31], [5.92, 3.27, 31.02], [4.73, 1.21, 29.35], [0.0, 1.21, 27.68], [2.37, 1.21, 37.67], [1.19, 15.59, 35.99], [3.55, 15.6, 34.31], [2.37, 1.2, 31.03], [1.17, 15.59, 29.35], [3.55, 15.59, 27.67], [2.37, 5.32, 37.67], [1.19, 3.26, 35.99], [3.55, 3.26, 34.31], [2.36, 5.32, 31.03], [1.2, 3.25, 29.35], [3.55, 3.26, 27.65]], "relaxed_positions_A": [[1.76, 2.36, 7.13], [7.09, 3.95, 7.47], [1.77, 1.23, 7.42], [1.77, 0.09, 7.72], [7.09, 3.57, 9.91], [1.77, 5.21, 10.24], [7.1, 2.47, 10.29], [0.0, 1.36, 10.68], [1.78, 4.72, 12.68], [0.0, 0.88, 13.12], [1.78, 3.62, 13.12], [1.78, 2.53, 13.56], [0.0, 0.38, 15.53], [1.78, 2.03, 15.98], [0.0, 4.77, 15.98], [0.0, 3.68, 16.42], [1.78, 1.53, 18.39], [0.0, 3.18, 18.83], [1.78, 0.44, 18.83], [1.78, 4.83, 19.27], [7.1, 2.73, 21.29], [1.78, 4.35, 21.69], [7.1, 1.6, 21.64], [0.0, 0.49, 21.99], [1.78, 4.03, 24.22], [0.01, 0.16, 24.43], [1.79, 2.88, 24.45], [1.81, 1.74, 24.68], [1.76, 7.84, 7.13], [7.09, 9.43, 7.47], [1.77, 6.71, 7.42], [1.77, 5.57, 7.72], [7.09, 9.05, 9.91], [1.77, 10.69, 10.24], [7.1, 7.95, 10.29], [0.0, 6.84, 10.68], [1.78, 10.2, 12.68], [0.0, 6.36, 13.12], [1.78, 9.1, 13.12], [1.78, 8.01, 13.56], [0.0, 5.87, 15.53], [1.78, 7.51, 15.98], [0.0, 10.25, 15.98], [0.0, 9.16, 16.42], [1.78, 7.02, 18.39], [0.0, 8.66, 18.83], [1.78, 5.92, 18.83], [1.78, 10.31, 19.27], [0.01, 8.21, 21.29], [1.78, 9.83, 21.69], [0.0, 7.08, 21.63], [7.1, 5.96, 21.97], [1.8, 9.52, 24.22], [-0.0, 5.63, 24.4], [1.78, 8.36, 24.43], [1.75, 7.21, 24.64], [1.76, 13.32, 7.13], [7.09, 14.91, 7.47], [1.77, 12.2, 7.42], [1.77, 11.06, 7.72], [7.09, 14.53, 9.91], [1.77, 16.17, 10.24], [7.1, 13.43, 10.29], [0.0, 12.32, 10.68], [1.78, 15.68, 12.68], [0.0, 11.84, 13.12], [1.78, 14.59, 13.12], [1.78, 13.49, 13.56], [0.0, 11.35, 15.53], [1.78, 13.0, 15.98], [0.0, 15.74, 15.98], [0.0, 14.64, 16.42], [1.78, 12.5, 18.39], [0.0, 14.15, 18.83], [1.78, 11.4, 18.83], [1.78, 15.79, 19.27], [7.1, 13.68, 21.29], [1.77, 15.31, 21.69], [0.01, 12.56, 21.65], [0.01, 11.45, 22.02], [1.77, 15.0, 24.2], [0.02, 11.11, 24.47], [1.79, 13.85, 24.43], [1.8, 12.71, 24.68], [5.31, 2.36, 7.13], [3.54, 3.95, 7.47], [5.32, 1.23, 7.42], [5.32, 0.09, 7.72], [3.54, 3.57, 9.91], [5.32, 5.21, 10.24], [3.55, 2.47, 10.29], [3.55, 1.36, 10.68], [5.33, 4.72, 12.68], [3.55, 0.88, 13.12], [5.33, 3.62, 13.12], [5.33, 2.53, 13.56], [3.55, 0.38, 15.53], [5.33, 2.03, 15.98], [3.55, 4.77, 15.98], [3.55, 3.68, 16.42], [5.33, 1.53, 18.39], [3.55, 3.18, 18.83], [5.33, 0.44, 18.83], [5.33, 4.83, 19.27], [3.55, 2.72, 21.29], [5.32, 4.35, 21.69], [3.55, 1.6, 21.64], [3.55, 0.48, 21.99], [5.32, 4.04, 24.21], [3.56, 0.14, 24.43], [5.32, 2.88, 24.42], [5.32, 1.74, 24.64], [5.31, 7.84, 7.13], [3.54, 9.43, 7.47], [5.32, 6.71, 7.42], [5.32, 5.57, 7.72], [3.54, 9.05, 9.91], [5.32, 10.69, 10.24], [3.55, 7.95, 10.29], [3.55, 6.84, 10.68], [5.33, 10.2, 12.68], [3.55, 6.36, 13.12], [5.33, 9.1, 13.12], [5.33, 8.01, 13.56], [3.55, 5.87, 15.53], [5.33, 7.51, 15.98], [3.55, 10.25, 15.98], [3.55, 9.16, 16.42], [5.33, 7.02, 18.39], [3.55, 8.66, 18.83], [5.33, 5.92, 18.83], [5.33, 10.31, 19.27], [3.56, 8.2, 21.29], [5.34, 9.83, 21.69], [3.56, 7.08, 21.65], [3.55, 5.97, 22.02], [5.34, 9.52, 24.21], [3.56, 5.64, 24.47], [5.35, 8.36, 24.45], [5.36, 7.22, 24.69], [5.31, 13.32, 7.13], [3.54, 14.91, 7.47], [5.32, 12.2, 7.42], [5.32, 11.06, 7.72], [3.54, 14.53, 9.91], [5.32, 16.17, 10.24], [3.55, 13.43, 10.29], [3.55, 12.32, 10.68], [5.33, 15.68, 12.68], [3.55, 11.84, 13.12], [5.33, 14.59, 13.12], [5.33, 13.49, 13.56], [3.55, 11.35, 15.53], [5.33, 13.0, 15.98], [3.55, 15.74, 15.98], [3.55, 14.64, 16.42], [5.33, 12.5, 18.39], [3.55, 14.15, 18.83], [5.33, 11.4, 18.83], [5.33, 15.79, 19.27], [3.55, 13.69, 21.29], [5.33, 15.31, 21.69], [3.56, 12.57, 21.63], [3.56, 11.45, 21.98], [5.35, 15.0, 24.22], [3.57, 11.12, 24.4], [5.34, 13.84, 24.44], [5.34, 12.7, 24.67], [5.9, 7.37, 37.72], [4.72, 5.31, 36.03], [-0.02, 5.32, 34.36], [5.92, 7.37, 31.05], [4.72, 5.32, 29.36], [-0.0, 5.31, 27.69], [5.9, 11.48, 37.72], [4.72, 9.42, 36.03], [-0.02, 9.43, 34.36], [5.92, 11.48, 31.05], [4.74, 9.42, 29.38], [-0.01, 9.42, 27.67], [2.35, 9.43, 37.72], [1.17, 7.37, 36.03], [3.54, 7.37, 34.36], [2.36, 9.43, 31.05], [1.19, 7.38, 29.37], [3.55, 7.38, 27.69], [5.9, 15.6, 37.72], [4.72, 13.53, 36.03], [-0.02, 13.54, 34.36], [5.91, 15.6, 31.06], [4.74, 13.54, 29.37], [-0.01, 13.55, 27.68], [2.35, 13.54, 37.72], [1.17, 11.48, 36.03], [3.54, 11.48, 34.36], [2.37, 13.54, 31.05], [1.18, 11.49, 29.36], [3.55, 11.48, 27.7], [5.9, 3.26, 37.72], [4.72, 1.2, 36.03], [-0.02, 1.2, 34.36], [5.92, 3.26, 31.05], [4.73, 1.21, 29.37], [-0.0, 1.21, 27.7], [2.35, 1.21, 37.72], [1.17, 15.59, 36.03], [3.54, 15.59, 34.36], [2.37, 1.2, 31.06], [1.18, 15.59, 29.38], [3.55, 15.59, 27.68], [2.35, 5.32, 37.72], [1.17, 3.26, 36.03], [3.54, 3.26, 34.36], [2.36, 5.32, 31.05], [1.19, 3.25, 29.37], [3.54, 3.26, 27.67]], "largest_force_eV_per_A": 0.035}, "notes_on_the_results": {"warnings": ["HfTe₂ has few states at its Fermi level, which its faces, strain or doping can therefore move, and it's calculated without spin–orbit coupling. On this k-mesh its slab shows a gap of 0.43 eV, within which that level is unsure, and the standard errors allow half of it."]}, "run_times": ["structure search with the learned potential PET-MAD and D3 (216 atoms): 866 s on 16 vCPUs (AMD EPYC).", "r²SCAN+rVV10 potentials and edges of a bulk crystal in our DFT code (4 atoms): 3 s on 16 vCPUs (AMD EPYC).", "HSE06 band edges of a bulk crystal in our DFT code (4 atoms): 7 s on 16 vCPUs (AMD EPYC).", "r²SCAN+rVV10 relaxation of a slab in our DFT code, 3 runs (48 to 216 atoms): 40 to 562 s each on 16 vCPUs (AMD EPYC, Intel Xeon).", "r²SCAN+rVV10 single point of a slab in our DFT code, 2 runs (168 to 216 atoms): 279 to 472 s each on 60 vCPUs (AMD EPYC, Intel Xeon).", "r²SCAN+rVV10 single point of a slab in our DFT code (48 atoms): 159 s on 16 vCPUs (AMD EPYC)."]}